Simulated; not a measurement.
{"property": "how strain changes a point defect's energies", "host": "SiGe ordered as zinc blende", "formula": "SiGe", "defect": "vanadium on a site of Si", "symbol": "V_Si", "method": "Plane-wave PAW DFT, in a supercell of 256 sites with one k-point away from Γ, Gaussian smearing of 0.01 eV and no symmetry, at 0 K and without vibrations, dispersion or spin–orbit coupling. Each charge starts from its own lowest site, structure and spin, which a search of many sites, rebonded shapes and random moves had found in r²SCAN and HSE06, without strain. Other low shapes or spins were tried again here, and any that came lower was taken. HSE06 relaxed the atoms to 0.005 eV/Å without strain, and to 0.01 at each strain of the series. DD-r²SCAN and r²SCAN each moved the atoms again, without strain. Each method has its own lattice and elastic constants, and its cutoff's middle is 390 eV in HSE06, 450 eV in DD-r²SCAN and 450 eV in r²SCAN. DD-r²SCAN is a dielectric-dependent global hybrid on r²SCAN, whose 7.7% of exact exchange is the inverse of r²SCAN's optical permittivity. G₀W₀ gives only the slope of the host's gap, on r²SCAN's orbitals and lattice and among 6×6×6 k-points. Each relaxed cell was searched for lower electronic states, with an open shell's net spin held. A strained one starts from the unstrained structure and magnetic order, so another form may come lower under strain. Dipoles come from the stress less the perfect supercell's, averaged over the defect's own symmetry. Charged formation energies have Kumagai and Oba's correction, with r²SCAN's static permittivity and its slope in the strain. Their dipoles take the band edge's own slope, in place of the program's estimated offset.", "known_error": "Against measurements, and as a share of their mean size, HSE06 missed the volumes of 12 dopants in Si, Ge, GaAs and diamond by 20% on average, the pressure shifts of 16 levels in Si, Ge, GaAs and InP by 19%, and the traceless dipoles of 6 defects in Si and diamond by 26%, with every clear sign right. Most of those levels' shifts are largely the band's own. No other host was checked, and so no oxide or nitride.", "definitions": "Strain and stress are positive in tension. The conventional cell's a lies along x and its b in the plane of x and y, and tensors are listed as xx, yy, zz, yz, xz and xy. The elastic dipole is minus the formation energy's slope in the strain, with the atoms' chemical potentials fixed. The relaxation volume is that energy's slope in the pressure, where 1 Å³ is 6.24 meV/GPa. It's the crystal's change of volume at a fixed number of sites. An atom's listed neighbours are only its nearest, and may leave out bonds that are over about a tenth longer. A charged defect's values depend on where its electrons go, and have the Fermi level tied to the valence band's top unless they name the conduction band. Where a strain splits either edge, dipoles and slopes take its mean, while the series takes the highest valence state and the lowest conduction one. Under biaxial strain the crystal is a film on the named plane with a free face, and under uniaxial stress a bar along the named direction with free sides, both by linear elasticity.", "notes": [], "host_crystal": {"space_group": "F-43m", "a_b_c_Å": {"HSE06": [5.551, 5.551, 5.551], "DD-r²SCAN": [5.539, 5.539, 5.539], "r²SCAN": [5.547, 5.547, 5.547]}, "volume_per_atom_Å3": {"HSE06": 21.38, "DD-r²SCAN": 21.24, "r²SCAN": 21.33}, "bulk_modulus_GPa": {"HSE06": 85, "DD-r²SCAN": 87, "r²SCAN": 84}, "elastic_constants_in_HSE06_GPa": {"C11": 150, "C12": 53, "C44": 76}, "band_gap_eV": {"HSE06": 1.1, "DD-r²SCAN": 1.08, "r²SCAN": 0.77}, "gap_under_pressure_meV_per_GPa": {"HSE06": -17.6, "DD-r²SCAN": -16.5, "r²SCAN": -17.5, "G₀W₀": -11.4}, "dipole_to_add_per_unit_charge_for_the_conduction_band_in_HSE06_eV": [-1.5, -1.5, -1.5, 0.0, 0.0, 0.0]}, "states": [{"charge": -1, "net_spin_μB": 2, "structure_in_HSE06": {"point_group_within_0.04_Å": "-43m", "in_words": "One V has 4 Ge at 2.47 Å, and lies on a site of Si, which in the perfect crystal has 4 neighbours at a mean 2.40 Å. The largest moments, in μB, are 2.14 on V.", "nearest_atoms_Å": ["V 0.00 0.00 0.00", "Ge 1.43 -1.43 -1.43", "Ge -1.43 1.43 -1.43", "Ge -1.43 -1.43 1.43", "Ge 1.43 1.43 1.43"]}, "Bader_charges_and_volumes_in_HSE06": "V +1.05 e and 14.7 Å³; the perfect host's Ge -0.29 e and 23.2 Å³; the perfect host's Si +0.29 e and 19.6 Å³", "elastic_dipole_eV": {"HSE06": [3.9, 3.9, 3.9, 0.0, 0.0, 0.0], "DD-r²SCAN": [3.6, 3.6, 3.6, 0.0, 0.0, 0.0], "r²SCAN": [3.3, 3.3, 3.3, 0.0, 0.0, 0.0]}, "relaxation_volume_Å3": {"HSE06": 7.3, "DD-r²SCAN": 6.7, "r²SCAN": 6.2}, "relaxation_volume_with_the_Fermi_level_at_the_conduction_band_Å3": {"HSE06": 10.1, "DD-r²SCAN": 9.4, "r²SCAN": 9.1}, "slopes_of_the_formation_energy": {"meV_per_%_of_biaxial_strain": {"(0 0 1)": {"HSE06": -50, "DD-r²SCAN": -47, "r²SCAN": -43}}, "meV_per_%_of_strain_under_uniaxial_stress": {"[1 1 0]": {"HSE06": -24, "DD-r²SCAN": -23, "r²SCAN": -21}}}}], "agreement_of_the_methods": "Each of the defect's volumes and slopes has 3 methods. Of the 4 that aren't close to zero, they agree on every sign, and their range is a median 14% of the largest size.", "series_in_HSE06": {"hydrostatic_pressure": {"volume_change_%": [-1.5, 0.0, 1.5], "pressure_GPa": [1.32, 0.0, -1.23], "band_gap_eV": [1.074, 1.096, 1.118], "charge_-1": {"change_in_formation_energy_meV": [58, 0, -59], "mean_distance_from_V_to_its_4_nearest_Ge_Å": [2.461, 2.474, 2.486]}}, "biaxial_strain_on_(0 0 1)": {"strain_%": [-2.0, -1.0, 0.0, 1.0, 2.0], "stress_GPa": [-3.53, -1.71, 0.0, 1.6, 3.09], "volume_change_per_unit_strain": 1.29, "band_gap_eV": [0.855, 0.977, 1.096, 0.923, 0.755], "rise_of_the_valence_top_beyond_its_mean_slope_meV": [99, 47, 0, 88, 174], "what_spin–orbit_coupling_would_add_to_that_rise_meV": [1, 0, 0, -29, -40], "charge_-1": {"change_in_formation_energy_meV": [-25, -3, 0, -144, -294], "mean_distance_from_V_to_its_4_nearest_Ge_Å": [2.454, 2.463, 2.474, 2.484, 2.495]}}, "uniaxial_stress_along_[1 1 0]": {"strain_%": [-1.0, 0.0, 1.0], "stress_GPa": [-1.62, 0.0, 1.55], "volume_change_per_unit_strain": 0.62, "band_gap_eV": [0.991, 1.096, 1.006], "rise_of_the_valence_top_beyond_its_mean_slope_meV": [71, 0, 42], "what_spin–orbit_coupling_would_add_to_that_rise_meV": [-24, 0, -8], "charge_-1": {"change_in_formation_energy_meV": [-51, 0, -69], "mean_distance_from_V_to_its_4_nearest_Ge_Å": [2.469, 2.474, 2.479]}}}, "run_times": ["r²SCAN relaxation and search for lower states of the perfect supercell, in the DFT code (256 atoms): 131 s on 32 vCPUs (AMD EPYC).", "r²SCAN relaxation, in the DFT code, 2 runs (256 atoms): 323 to 841 s each on 16 vCPUs (Intel Xeon).", "HSE06 relaxation and search for lower states of the perfect supercell, in the DFT code (256 atoms): 55 s on one H200.", "HSE06 relaxation and search for lower states, in the DFT code (256 atoms): 79 s on one H100.", "HSE06 relaxations and searches for lower states under strain of the perfect supercell, in the DFT code, 3 runs (256 atoms): 92 to 180 s each on one H200.", "HSE06 relaxations and searches for lower states under strain, in the DFT code (256 atoms): 512 s on one H100.", "DD-r²SCAN relaxation and search for lower states of the perfect supercell, in the DFT code (256 atoms): 74 s on one H200.", "DD-r²SCAN relaxation and search for lower states, in the DFT code (256 atoms): 93 s on one H100.", "r²SCAN relaxation and search for lower states, in the DFT code (256 atoms): 247 s on 32 vCPUs (AMD EPYC)."]}